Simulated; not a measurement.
{"reaction": "TaBr5 + (CH3)3CNH2 → Ta((CH3)3CNH)Br4 + HBr", "what": "Protolysis in the gas: the (CH3)3CNH of (CH3)3CNH2 takes the place of Br on Ta, and that leaves with its H.", "about": "One reaction of two uncharged molecules in the gas. The first is a precursor for atomic layer or chemical vapour deposition, a fragment of one or the product of its earlier exchanges, and the other a co-reactant, etchant, by-product or radical that it may meet. Such reactions run where doses overlap, and are only analogues of those on a surface. The reaction was listed by rule, so the same pair may react faster in another way, and its molecules may never have been made. Each is taken as a monomer, though some, such as BH3 and many of Al's, dimerise. Formulas show which atoms are joined, and no multiple bonds.", "method": {"program": "PySCF 2.15.1, in Gaussian basis sets with density fitting. Elements beyond Kr have scalar-relativistic core potentials, and lighter ones no relativity.", "search": "The learned potential OrbMol-v2 searched each molecule's shapes, conformers and spins. It sought the path from random guesses with the bonds half made, and by drawing the free molecules together, and followed each saddle down on both sides. Isomers of one complex are taken to interconvert freely.", "structures": "The lowest few forms of each molecule and the lowest path's saddles were relaxed in ωB97X-D3(BJ), in def2-TZVP with def2-SVP on C and H. So were that path's intermediates, and the reactants' complex and the deepest one where the potential binds them by over 34 kJ/mol, in one whole spin. That functional also gave the harmonic vibrations (by finite differences), the dipoles, the Mayer bond orders and the Hirshfeld charges, whose free atoms are spherical, spin-restricted Hartree–Fock ones.", "energies": "Single points on those structures in def2-TZVPD, with no counterpoise correction. ωB97M-V is the main method, and each molecule has the spin that is lowest in it. Open shells are unrestricted, and so is a singlet saddle, pair's complex or molecule with a partly filled d shell, where ωB97X-D3(BJ) finds that lower. Those states were tested for stability only in that functional, from which the others start. The d⁰ molecules of Cr, Ru and Os were tested too, unless a doubt says otherwise, but are taken as open shells only where all four functionals prefer that by 8 kJ/mol or more, since exact exchange favours it. Other singlet molecules are restricted and untested. r²SCAN has no exact exchange, and usually puts barriers too low. Spin–orbit coupling is left out, but for the levels of free O, OH and halogen atoms, which are from separate first-order PBE0 runs in our DFT code.", "thermal_terms": "Ideal gases at 1 bar, of rigid rotors with unscaled harmonic vibrations, each in one conformer. The entropy of modes under about 100 cm⁻¹ is damped by Grimme's formula. All the methods share these terms.", "rates": "Transition-state theory from the free reactants over each saddle, with Eckart's tunnelling. That is in series with their meeting, as hard spheres 5 Å across, and with the products' parting, by detailed balance with such a meeting (or for a single product, with its falling apart at kT/h). They're forward rates, in the limit of high pressure, with any complex in a steady state. An error of 10 kJ/mol changes one eightfold at 300 °C. The shared entropies' error can be tenfold too, and isn't in the spread."}, "known_errors": ["Against measurements on small molecules, ωB97M-V missed three of our five marks. Its reaction enthalpies are off by 7 kJ/mol on average (8%) in 27 cases with no transition metal, which passed, and by 20 (24%) in 14 with one, which missed. Its 16 rates of abstraction are off threefold on average, which passed. Its 12 other rates are off twentyfold, and their changes between like cases by 106%, which missed. The worst are its only two of transition metals: Ti(NMe2)4 with NH3 is ten million times too slow, for no known reason, and Fe(CO)4 with H2, which changes spin, 20,000 times too fast. Its 20 activation energies are off by 7 kJ/mol (42%), which missed. In that order CCSD(T), which lacks that Ti case, is off by 6%, 16%, elevenfold, eightfold and 21%. Four more cases have no calculated rate. Nearly all the rates are of silanes and germanes, and none is of Mo, W, Ru, Rh or Ir, nor of an exchange between centres, a silylation, an addition to an oxo or a transfer of O.", "In 47 random cases with a rate, most of them small, a separate search from other random starts gave one over ten times higher in 1 (2%), by 300,000 times, and over ten times lower in 2.", "DFT refines only the potential's lowest saddle for a stage, unless that fails. "], "molecules": {"TaBr5": {"spin": "singlet", "reacting_bonds": ["Ta–Br 2.46 Å, order 1.15"], "charges_e": ["Ta +0.48"], "dipole_D": 0.01, "symmetry_number": 6}, "(CH3)3CNH2": {"spin": "singlet", "reacting_bonds": ["H–N 1.02 Å, order 0.99"], "dipole_D": 1.29, "symmetry_number": 1}, "Ta((CH3)3CNH)Br4": {"spin": "singlet", "reacting_bonds": ["Ta–N 1.90 Å, order 1.40"], "charges_e": ["Ta +0.56"], "dipole_D": 4.8, "symmetry_number": 1}, "HBr": {"spin": "singlet", "reacting_bonds": ["H–Br 1.42 Å, order 0.99"], "dipole_D": 0.95, "symmetry_number": 1}}, "reaction_enthalpy_at_298_K_kJ_mol": {"ωB97M-V": 4.3, "PW6B95-D3(BJ)": 14.3, "PBE0-D3(BJ)": 13.1, "r²SCAN-D4": 16.7, "range": "12.4 kJ/mol, 102% of their mean size", "signs": "agree"}, "of_which_zero_point_kJ_mol": -13.4, "reaction_entropy_at_298_K_J_mol_K": -15.8, "ωB97M-V_reaction_free_energy_at_1_bar_kJ_mol": {"100 °C": 10.7, "200 °C": 12.8, "300 °C": 14.9, "400 °C": 16.9}, "paths": [{"whole_spin": "singlet", "tries": 160, "path": "The lowest found. A lower one may exist.", "stages": [{"imaginary_mode_cm-1": "369i", "enthalpy_over_the_free_reactants_at_298_K_kJ_mol": {"ωB97M-V": 29.2, "PW6B95-D3(BJ)": 30.7, "PBE0-D3(BJ)": 27.5, "r²SCAN-D4": 30.8, "range": "3.3 kJ/mol, 11% of their mean size", "signs": "agree"}, "of_which_zero_point_kJ_mol": -10.5, "entropy_at_298_K_J_mol_K": -180.6, "parting": ["Ta–Br 2.96 Å, order 0.42", "H–N 1.70 Å, order 0.12"], "forming": ["Ta–N 2.03 Å, order 1.03", "H–Br 1.51 Å, order 0.76"], "charge_on_the_first_reactants_atoms_e": -0.04, "structure_Å": "Ta 0.00 0.00 0.00; Br -2.14 -0.63 -1.06; Br 1.11 -1.72 -1.42; Br 0.33 1.68 -2.42; Br -0.96 2.07 0.89; Br -0.15 -1.28 2.03; C 2.28 1.58 2.43; H 2.43 0.54 2.76; H 1.23 1.85 2.61; H 2.91 2.23 3.05; C 2.66 1.74 0.95; C 4.14 1.36 0.77; H 4.44 1.45 -0.28; H 4.78 2.03 1.37; H 4.32 0.33 1.11; C 2.44 3.18 0.48; H 2.78 3.30 -0.56; H 3.02 3.87 1.11; H 1.38 3.47 0.53; N 1.87 0.78 0.11; H 2.52 0.16 -0.37; H 1.37 1.53 -1.33"}], "lowest_complexes_found": [{"what": "the reactants' complex", "enthalpy_over_the_free_reactants_at_298_K_kJ_mol": {"ωB97M-V": -123.4, "PW6B95-D3(BJ)": -120.8, "PBE0-D3(BJ)": -118.9, "r²SCAN-D4": -110.1, "range": "13.3 kJ/mol, 11% of their mean size", "signs": "agree"}, "entropy_at_298_K_J_mol_K": -185.1, "parting": ["Ta–Br 2.48 Å, order 1.11", "H–N 1.02 Å, order 0.95"], "forming": ["Ta–N 2.35 Å, order 0.42", "H–Br 2.83 Å, order 0.00"], "charge_on_the_first_reactants_atoms_e": -0.21}]}], "rates": {"°C": [100, 200, 300, 400], "log10_rate_constant_cm3_per_molecule_and_s": {"ωB97M-V": [-20.0, -19.1, -18.4, -18.0], "PW6B95-D3(BJ)": [-20.2, -19.2, -18.6, -18.1], "PBE0-D3(BJ)": [-19.8, -18.9, -18.3, -17.8], "r²SCAN-D4": [-20.2, -19.3, -18.6, -18.1], "range": [0.4, 0.4, 0.3, 0.3]}, "ωB97M-V_log10_chance_per_collision": [-10.5, -9.6, -9.0, -8.5], "ωB97M-V_limited_at_300_°C_by": "a saddle", "ωB97M-V_tunnelling_factor_at_the_highest_saddle": [1.1, 1.1, 1.0, 1.0]}, "run_times": ["search over shapes, conformers and spins, with the learned potential OrbMol-v2, 4 runs (2 to 20 atoms): 14 to 128 s each on 4 vCPUs (AMD EPYC).", "ωB97X-D3(BJ) relaxations and vibrations, and single points in four functionals, in PySCF (6 atoms): 1,615 s on 8 vCPUs (AMD EPYC).", "ωB97X-D3(BJ) relaxations and vibrations, and single points in four functionals, in PySCF, 2 runs (2 to 16 atoms): 10 to 340 s each on 4 vCPUs (AMD EPYC).", "ωB97X-D3(BJ) relaxations and vibrations, and single points in four functionals, in PySCF (20 atoms): 3,186 s on 16 vCPUs (AMD EPYC).", "search for a reaction's path, with the learned potential OrbMol-v2, 2 runs (22 atoms): 507 to 669 s each on 16 vCPUs (Intel Xeon).", "ωB97X-D3(BJ) saddle search and vibrations, and single points in four functionals, in PySCF (22 atoms): 3,985 s on 16 vCPUs (AMD EPYC).", "ωB97X-D3(BJ) relaxation of a complex, its vibrations, and single points in four functionals, in PySCF (22 atoms): 6,433 s on 16 vCPUs (AMD EPYC)."]}